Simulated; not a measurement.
{"subject": "Segregation of H to the Σ5 (001) twist boundary of Cu (fcc)", "series": ["Guests at the Σ5 (001) twist boundary of Cu (fcc), in which the guest changes", "H at the grain boundaries of Cu (fcc), in which the boundary changes", "H at the Σ5 (001) twist boundary of fcc metals, in which the host changes"], "method": "Plane-wave PAW r²SCAN, at a cutoff of 510 eV, with no spin–orbit coupling, zero-point energy or entropy. The periodic cell has 150 sites and one guest for every 0.64 nm² of the boundary, 8.0 Å from its images. Its size is fixed, and its second boundary, whose atoms are held, is 14.6 Å away. The learned potential PET-MAD proposed forms at the boundary from 88 starts, and from more in a second search. r²SCAN relaxed 17 of those forms, mostly the likeliest to be lowest. The perfect crystal, in a cell of 108 sites, was searched likewise. The starts had the guest both on sites and in holes, and an atom that it replaces goes to the perfect crystal. The boundary has more symmetry than the whole cell, so some of the forms that were relaxed may be near copies. Only the lowest of any that match is listed. A guest beside a vacancy wasn't tried, and a large one may lie lower there. Relaxations ran to 0.015 eV/Å, looser than the program's default, on 6 k-points with a Gaussian smearing of 0.25 eV. Each energy is a single point on 33 k-points, at a smearing of 0.15 eV, with a search for lower electronic states, extrapolated to no smearing. In those the program solves a few k-points and interpolates to the rest, which isn't its default, and the search's trials take a coarser mesh. The other cells' meshes are about as dense. The other methods are such single points on r²SCAN's lowest structures, scaled to their own volume of Cu: PBEsol (480 eV, lengths × 0.9964) and RPBE (480 eV, lengths × 1.0269). Neighbours are an element's atoms up to 1.25 times as far as its nearest. A segregation energy is a form's energy less that of the guest's lowest form in the perfect crystal, so a negative one means that the boundary binds it. Whether the guest would dissolve or precipitate isn't tested.", "known_errors": "In our tests on 14 cases in metals, twice the area moved the lowest segregation energy by 0.04 eV on average (6% of the mean size, and at most 0.20 eV), and the change in the work of separation by 0.05 eV on average (5% of the mean size, and at most 0.39 eV). Harder searches on other potentials found a form over 0.05 eV lower, in the bulk or at the boundary, in none of 40 random cases, and on the faces in 1 of 40.", "lab_check": "This sort missed its lab check, of segregation energies in metals. Differences between guests' enthalpies in one metal were off by 0.43 eV, or 139% of their measured size. The median of three of our higher-energy boundaries stood for a polycrystal. Ours is the lowest site's energy at 0 K, while a measurement is made hot, and averages over many sites.", "clean_boundary": {"method": "r²SCAN", "crystal": "fcc", "sigma": 5, "disorientation_deg": 36.87, "energy_J_m2": 0.824, "excess_volume_A": 0.3, "work_of_separation_J_m2": 2.66, "roomiest_hole_radius_A": 1.87, "roomiest_hole_radius_in_the_bulk_A": 1.79, "repeat_in_coincidence_cells": 1, "found_by": "A search of 11,328 trials on interatomic potentials, ranked by the learned PET-MAD, varied the grains' slide, the boundary's number of atoms and its repeat, at the crystal's composition. r²SCAN relaxed the lowest candidates, and this is the lowest of those that ended soundly, or the simplest that ties with it. Another form lies within 3% of its energy."}, "in_the_perfect_crystal": [{"form": "interstitial", "r²SCAN": {"nearest_site_of_the_clean_cell_A": 1.79, "guest_to_neighbours_A": {"Cu": [1.83, 1.83, 1.83, 1.83, 1.83, 1.83]}, "guest_Voronoi_volume_A3": 6.1, "largest_move_of_the_host_A": 0.04, "guest_Bader_charge_e": -0.28}}, {"form": "interstitial", "r²SCAN": {"nearest_site_of_the_clean_cell_A": 1.55, "guest_to_neighbours_A": {"Cu": [1.64, 1.64, 1.64, 1.64]}, "guest_Voronoi_volume_A3": 7.0, "largest_move_of_the_host_A": 0.09, "guest_Bader_charge_e": -0.3, "above_the_lowest_eV": 0.21}}], "at_the_boundary": [{"form": "interstitial, on the plane", "r²SCAN": {"nearest_site_of_the_clean_cell_A": 1.64, "guest_to_neighbours_A": {"Cu": [1.7, 1.71, 1.71, 1.71]}, "guest_Voronoi_volume_A3": 8.2, "largest_move_of_the_host_A": 0.07, "guest_Bader_charge_e": -0.27, "segregation_energy_eV": -0.19}}, {"form": "interstitial, on the plane", "r²SCAN": {"nearest_site_of_the_clean_cell_A": 1.67, "guest_to_neighbours_A": {"Cu": [1.71, 1.72, 1.8, 1.84]}, "guest_Voronoi_volume_A3": 7.5, "largest_move_of_the_host_A": 0.07, "guest_Bader_charge_e": -0.26, "segregation_energy_eV": -0.13}}], "lowest_form": {"segregation_energy_eV": {"r²SCAN": -0.19, "PBEsol": -0.14, "RPBE": -0.15}, "agreement": "The methods agree on the sign. In r²SCAN, PBEsol and RPBE the boundary binds the guest. They span 0.05 eV, or 26% of the largest."}, "cohesion": {"method": "The cell is parted at the weakest cut that was found for the clean boundary (others may be as weak) by 13 Å of vacuum, with a dipole correction, and relaxed. The change in the work of separation is the guest's energy on the faces less that in its lowest form at the boundary (Rice and Wang's measure), so a positive one strengthens it and a negative one embrittles it. This is ideal brittle parting, with no plasticity, and it matters only as far as the guest gathers there. r²SCAN relaxed 3 of the potential's forms on the faces.", "lab_check": "This sort passed its lab check, of the sign of a guest's effect on cohesion in metals. Most of those measurements are loose, and the size of the change is unchecked.", "with_the_guest_in_its_lowest_form_on_or_just_under_either_face": {"form": "added, 0.6 Å beyond the outermost plane of a face", "r²SCAN": {"guest_to_neighbours_A": {"Cu": [1.86, 1.86, 1.86, 1.87]}, "largest_move_of_the_host_A": 0.05, "guest_Bader_charge_e": -0.3, "change_in_work_function_eV": 0.0, "segregation_energy_eV": -0.67}, "change_in_work_of_separation_eV_per_guest": {"r²SCAN": -0.48, "PBEsol": -0.48, "RPBE": -0.39}, "at_this_coverage": {"r²SCAN": {"J_m2": -0.12, "percent_of_the_clean_work": -4.5}}, "agreement": "The methods agree on the sign. In r²SCAN, PBEsol and RPBE it lowers the work of separation of the boundary. They span 0.09 eV, or 19% of the largest."}, "with_the_guest_left_where_that_cut_finds_it": {"form": "added, 1.2 Å beyond the outermost plane of a face", "r²SCAN": {"guest_to_neighbours_A": {"Cu": [1.63, 1.63]}, "largest_move_of_the_host_A": 0.11, "guest_Bader_charge_e": -0.29, "change_in_work_function_eV": 0.1, "segregation_energy_eV": -0.56}, "change_in_work_of_separation_eV_per_guest": {"r²SCAN": -0.38, "PBEsol": -0.32, "RPBE": -0.32}, "at_this_coverage": {"r²SCAN": {"J_m2": -0.1, "percent_of_the_clean_work": -3.6}}, "agreement": "The methods agree on the sign. In r²SCAN, PBEsol and RPBE it lowers the work of this parting, which isn't the easiest. They span 0.06 eV, or 16% of the largest."}}, "structure": {"about": "The lowest form at the boundary, relaxed in r²SCAN, in Å, from the guest outwards. The boundary is normal to z.", "cell": [[5.654, 5.654, 0.0], [-5.654, 5.654, 0.0], [-2.822, -0.526, 27.417]], "atoms": "H 0.00 0.00 0.00; Cu 0.56 1.17 1.11; Cu -0.50 -1.20 1.11; Cu 1.20 0.49 -1.11; Cu -1.16 -0.57 -1.12; Cu 0.02 2.84 -0.87; Cu -2.84 -0.01 0.87; Cu 2.89 -0.03 0.87; Cu 0.03 -2.89 -0.87; Cu -2.32 1.64 -1.08; Cu -1.66 2.33 1.08; Cu -1.13 0.55 2.83; Cu -0.54 1.12 -2.84; Cu 1.70 -2.36 1.08; Cu 2.36 -1.71 -1.09; Cu 1.18 -0.58 2.83; Cu 0.59 -1.19 -2.84; Cu -3.31 -1.72 -1.09; Cu 1.71 3.32 1.09; Cu -1.66 -3.35 1.08; Cu 3.36 1.65 -1.09; Cu -2.25 -1.69 2.83; Cu 1.69 2.24 -2.84; Cu 2.30 1.65 2.83; Cu -1.65 -2.31 -2.84; Cu 0.03 2.82 2.88; Cu -2.81 -0.04 -2.89; Cu 0.02 -2.85 2.88; Cu 2.85 -0.03 -2.89; Cu -4.48 0.45 -1.08; Cu -0.46 4.49 1.08; Cu 0.52 -4.52 1.08; Cu 4.52 -0.52 -1.09; Cu -1.65 3.35 -2.83; Cu -3.36 1.65 2.82; Cu 3.41 -1.69 2.82; Cu 1.69 -3.42 -2.83; Cu 0.59 1.11 4.62; Cu -0.54 -1.14 4.62; Cu -1.10 -0.60 -4.63; Cu 1.14 0.53 -4.63; Cu 0.57 4.47 -2.84; Cu -4.48 -0.57 2.83; Cu 4.53 0.54 2.82; Cu -0.53 -4.54 -2.83; Cu -1.68 2.25 4.62; Cu -2.24 1.67 -4.64; Cu -2.80 -0.02 4.63; Cu 0.02 2.79 -4.65; Cu 1.73 -2.28 4.62; Cu 2.86 -0.02 4.63; Cu 2.29 -1.74 -4.64; Cu 0.02 -2.86 -4.65; Cu -1.68 -3.41 4.62; Cu 3.42 1.67 -4.64; Cu -3.92 -2.27 4.62; Cu 2.28 3.91 -4.64; Cu -0.54 4.51 4.62; Cu -4.51 0.53 -4.64; Cu 0.59 -4.55 4.62; Cu -1.10 0.55 6.40; Cu 4.55 -0.60 -4.64; Cu 1.16 -0.58 6.40; Cu -0.55 1.09 -6.42; Cu 0.59 -1.17 -6.42; Cu 0.02 2.81 6.40; Cu 0.02 -2.84 6.40; Cu -2.80 -0.04 -6.42; Cu -2.23 -1.71 6.42; Cu 2.29 1.68 6.41; Cu 1.72 2.22 -6.43; Cu 2.85 -0.04 -6.42; Cu -1.68 -2.30 -6.43; Cu -3.37 1.68 6.41; Cu -1.68 3.35 -6.43; Cu 1.72 -3.43 -6.43; Cu -4.50 -0.58 6.41; Cu -2.24 3.94 6.42; Cu 0.59 4.49 -6.43; Cu -1.10 -5.11 6.41; Cu 0.59 1.11 8.18; Cu 5.11 1.09 -6.43; Cu -0.53 -1.15 8.19; Cu -1.11 -0.60 -8.21; Cu 1.16 0.53 -8.21; Cu -1.67 2.24 8.19; Cu -2.80 -0.01 8.19; Cu 0.02 2.79 -8.21; Cu 1.71 -2.28 8.19; Cu 2.85 -0.01 8.19; Cu -2.24 1.66 -8.22; Cu 2.28 -1.73 -8.21; Cu 0.02 -2.86 -8.21; Cu -1.67 -3.42 8.19; Cu 3.41 1.66 -8.22; Cu -0.53 4.50 8.19; Cu -3.94 -2.28 8.19; Cu 2.28 3.92 -8.21; Cu 4.54 -0.60 -8.21; Cu -5.06 1.12 8.18; Cu 1.16 -5.13 -8.21; Cu -1.08 0.56 9.99; Cu 1.15 -0.56 9.99; Cu -0.53 1.09 -10.00; Cu 0.59 -1.17 -9.99; Cu -2.23 -1.71 9.93; Cu 0.03 2.78 9.99; Cu 2.26 1.67 9.99; Cu 1.71 2.22 -10.00; Cu -2.80 -0.05 -10.00; Cu 0.03 -2.87 9.99; Cu -1.67 -2.29 -10.00; Cu 2.85 -0.05 -10.00; Cu -3.39 1.67 9.99; Cu 1.71 -3.43 -10.00; Cu -2.23 3.94 9.93; Cu 0.59 4.48 -9.99; Cu -4.51 -0.56 9.99; Cu 3.98 -2.29 -10.00; Cu -1.08 -5.10 9.99; Cu 5.12 1.09 -10.00; Cu -0.56 -1.22 11.72; Cu -1.08 -0.61 -11.81; Cu 1.14 0.50 -11.81; Cu 0.59 1.12 11.94; Cu -2.74 -0.04 11.72; Cu 1.74 -2.21 11.72; Cu -1.74 2.26 11.72; Cu -2.24 1.66 -11.74; Cu 2.92 -0.04 11.72; Cu 0.03 2.81 -11.80; Cu 0.03 -2.84 -11.80; Cu 2.26 -1.73 -11.80; Cu -1.74 -3.39 11.72; Cu 3.42 1.66 -11.74; Cu -0.56 4.44 11.72; Cu -3.91 -2.21 11.72; Cu 2.26 3.93 -11.80; Cu 4.57 -0.61 -11.81; Cu 1.14 -5.15 -11.81; Cu -5.06 1.12 11.94; Cu -0.56 1.16 -13.54; Cu -2.74 -0.02 -13.54; Cu 1.74 2.16 -13.54; Cu 2.92 -0.02 -13.54; Cu -2.24 -1.70 13.65; Cu 1.74 -3.50 -13.54; Cu 3.91 -2.32 -13.54; Cu -2.24 3.95 13.65; Cu 3.91 3.33 -13.54; Cu 5.09 1.16 -13.54"}, "run_times": ["relaxations with the learned potential PET-MAD, which propose the guest's sites, 4 runs (108 to 150 atoms): 102 to 426 s each on 16 vCPUs (AMD EPYC).", "r²SCAN relaxation, 4 runs (108 to 109 atoms): 88 to 108 s each on 8 vCPUs (AMD EPYC).", "r²SCAN single point, with a search for lower electronic states, in the DFT code, 3 runs (108 to 150 atoms): 36 to 88 s each on one H200.", "r²SCAN single point, with a search for lower electronic states, in the DFT code, 2 runs (109 atoms): 390 to 593 s each on 16 vCPUs (AMD EPYC, Intel Xeon).", "PBEsol stresses of the perfect crystal, for its lattice, in the DFT code (1 atoms): 4 s on 16 vCPUs (AMD EPYC).", "PBEsol single point, with a search for lower electronic states, in the DFT code, 2 runs (108 to 109 atoms): 22 s each on one H200.", "RPBE stresses of the perfect crystal, for its lattice, in the DFT code (1 atoms): 5 s on 16 vCPUs (AMD EPYC).", "RPBE single point, with a search for lower electronic states, in the DFT code (109 atoms): 28 s on one H200.", "RPBE single point, with a search for lower electronic states, in the DFT code, 6 runs (108 to 151 atoms): 30 to 46 s each on one H100.", "r²SCAN relaxation, 18 runs (150 to 151 atoms): 151 to 613 s each on 16 vCPUs (AMD EPYC, AMD EPYC 9755, Intel Xeon).", "r²SCAN relaxation, 6 runs (150 to 151 atoms): 11 to 21 s each on one H100.", "r²SCAN single point, with a search for lower electronic states, in the DFT code, 8 runs (151 atoms): 57 to 85 s each on one H100.", "PBEsol single point, with a search for lower electronic states, in the DFT code, 5 runs (150 to 151 atoms): 30 to 49 s each on one H100.", "r²SCAN relaxation (150 atoms): 14 s on one H200."]}